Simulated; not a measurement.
{"property": "segregation of a dopant, solute or vacancy to a planar fault", "host": "C", "host_structure": "diamond-cubic", "fault": "intrinsic stacking fault on (1 1 1)", "guest": "Tl on a site of C, at a charge of −1", "series": ["Guests on sites of C at the intrinsic stacking fault on (1 1 1) in diamond-cubic C"], "definition": "A segregation energy is that of the cell with the guest at a site, less that with it at the reference, 10.6 Å from the fault's middle. A negative one means that the fault binds the guest. The cell has a uniform background of opposite charge, and no free carriers. The record is for this charge alone, which needn't be the stable one.", "method": "r²SCAN in VASP 6.6.1, with plane waves and PAW, in a fixed periodic cell of 264 sites, in which the faults lie 23 Å apart and the guest 8.7 Å from its images. The learned potential PET-MAD, which knows no charge, relaxed 24 starts, with the guest or its neighbours pushed off each site. r²SCAN relaxed every atom, from each ideal site, shaken and without symmetry. It took the PAW files C and Tl_d, and our own optimiser moved the atoms. Any Bader charges are critic2's, on VASP's grid, and any moments are within the PAW spheres. The plane waves had a cutoff of 500 eV, with Gaussian smearing of 0.01 eV, and energies are taken to zero width. The k-mesh was 3×3×1, shifted off Γ. Each final structure was run with and without spin, unless it had closed shells and a gap of over 0.4 eV, and the lower state kept. HSE06 and PBEsol repeated the main sites as single points on r²SCAN's structures, at 500 and 500 eV. The structures were scaled by 0.998 for PBEsol, which brings the pure host to that functional's own volume. HSE06 began from r²SCAN's spin, at the one k-point (¼, ¼, ¼) and with a coarser grid for the orbitals, and its energies add r²SCAN's change from those to its own mesh and grid. There is no spin–orbit coupling, and no vibration or temperature. Neighbours are listed out to 1.88 Å, or to 1.22 times the nearest one's distance if that is more. The clean fault's and the perfect crystal's values are from smaller cells, with their own meshes and cutoffs. VASP's warning BRMIX is harmless where it comes from starting a charged cell with neutral atoms' densities.", "known_errors": "No segregation energy has been checked against a measurement. Wider or longer cells moved ten guests' energies by 0.003 eV (3%) on average, and at most by 0.019. A search with about three times the starts, and harder shakes, changed one of 32 cases drawn at random by over 0.01 eV: an interstitial H, by 0.08. None of those guests had a lone pair. Any checks and tests that are quoted were made in another program, our DFT code, on like cells. On 33 cases in semiconductors, the two programs' segregation energies differed on average by 0.005 eV (2%) in r²SCAN and 0.004 (2%) in HSE06, and at most by 0.04 of 1.5 eV.", "segregation_energy_on_the_site_nearest_the_fault's_middle_eV": {"r2SCAN": -1.129, "HSE06": -1.07, "PBEsol": -1.056}, "agreement": "The methods agree on the sign. They span 0.073, or 7% of their mean size.", "sites": [{"height_ang": -0.26, "segregation_energy_eV": {"r2SCAN": -1.129, "HSE06": -1.07, "PBEsol": -1.056}, "r2SCAN": {"without_the_guest": {"stacking": "hexagonal", "neighbours_ang": "3 C at 1.545, 1 C at 1.564"}, "neighbours_ang": "1 C at 1.919, 3 C at 1.950", "move_off_the_site_ang": 0.05, "bader_charge_e": 0.9, "gap_on_a_mesh_that_misses_the_band_edges_eV": 2.57}}, {"height_ang": -1.82, "segregation_energy_eV": {"r2SCAN": -0.445, "HSE06": -0.425, "PBEsol": -0.424}, "r2SCAN": {"without_the_guest": {"stacking": "hexagonal", "neighbours_ang": "3 C at 1.543, 1 C at 1.564"}, "neighbours_ang": "1 C at 1.913, 3 C at 1.928", "move_off_the_site_ang": 0.02, "bader_charge_e": 0.9, "gap_on_a_mesh_that_misses_the_band_edges_eV": 2.53}}, {"height_ang": -2.34, "segregation_energy_eV": {"r2SCAN": -0.496}, "r2SCAN": {"without_the_guest": {"stacking": "cubic", "neighbours_ang": "4 C at 1.542"}, "neighbours_ang": "1 C at 1.923, 3 C at 1.948", "move_off_the_site_ang": 0.02, "bader_charge_e": 0.9, "gap_on_a_mesh_that_misses_the_band_edges_eV": 2.58}}, {"height_ang": -3.88, "segregation_energy_eV": {"r2SCAN": 0.201}, "r2SCAN": {"without_the_guest": {"stacking": "cubic", "neighbours_ang": "4 C at 1.541"}, "neighbours_ang": "1 C at 1.917, 3 C at 1.925", "move_off_the_site_ang": 0.01, "bader_charge_e": 0.9, "gap_on_a_mesh_that_misses_the_band_edges_eV": 2.54}}, {"height_ang": -10.05, "segregation_energy_eV": {"r2SCAN": 0.0}, "r2SCAN": {"without_the_guest": {"stacking": "cubic", "neighbours_ang": "4 C at 1.542"}, "neighbours_ang": "4 C at 1.927", "move_off_the_site_ang": 0.01, "bader_charge_e": 0.9, "gap_on_a_mesh_that_misses_the_band_edges_eV": 2.69}}, {"height_ang": 10.57, "role": "the reference", "stands_at_eV": 0.0, "r2SCAN": {"without_the_guest": {"stacking": "cubic", "neighbours_ang": "4 C at 1.542"}, "neighbours_ang": "4 C at 1.927", "move_off_the_site_ang": 0.01, "bader_charge_e": 0.9, "gap_on_a_mesh_that_misses_the_band_edges_eV": 2.7}}], "clean_fault_r2SCAN": {"energy_mJ_per_m2": 287, "expansion_along_the_normal_ang": 0.058, "volume_for_each_site_ang3": 5.66}, "perfect_crystal_r2SCAN": {"space_group": "Fd-3m (227)", "unstrained_cell_to_which_the_indices_refer": {"a_ang": 3.561, "b_ang": 3.561, "c_ang": 3.561, "alpha": 90.0, "beta": 90.0, "gamma": 90.0}, "bulk_modulus_at_fixed_shape_and_sites_GPa": 452, "unstrained_gap_on_its_own_denser_mesh_eV": 4.36}, "structures_r2SCAN": {"about": "The atoms are those nearest the guest, in Å from it, with z along the fault's normal.", "cell_ang": [[7.554, -4.361, 0.0], [0.0, 8.722, 0.0], [0.0, 0.0, 22.672]], "at_a_height_of_-0.26_ang": ["Tl 0.000 0.000 0.000", "C 0.000 0.000 -1.919", "C 1.569 0.906 0.722", "C 0.000 -1.811 0.721", "C -1.569 0.906 0.721", "C 1.328 2.228 0.077", "C 2.594 0.035 0.077", "C -1.266 -2.264 0.077", "C 1.267 -2.264 0.077", "C -2.594 0.035 0.077", "C -1.327 2.229 0.077", "C 1.280 0.739 -2.137", "C 0.000 -1.478 -2.137", "C -1.280 0.739 -2.137", "C 0.000 -1.525 2.192", "C 1.321 0.763 2.192", "C -1.321 0.763 2.192", "C 0.000 0.000 2.673"], "at_the_reference": ["Tl 0.000 0.000 0.000", "C 1.566 0.904 -0.666", "C 0.000 -1.808 -0.667", "C 0.000 0.000 1.928", "C -1.566 0.904 -0.666", "C 1.325 2.230 -0.039", "C 2.594 0.032 -0.039", "C -1.269 -2.262 -0.040", "C 1.270 -2.262 -0.040", "C -2.594 0.032 -0.039", "C -1.324 2.231 -0.039", "C -1.277 -0.737 2.143", "C 1.276 -0.737 2.143", "C 0.000 1.474 2.143", "C 1.323 0.764 -2.131", "C 0.000 -1.528 -2.131", "C -1.323 0.764 -2.131"]}, "run_times": ["r²SCAN relaxation of the perfect crystal, in VASP (2 atoms): 87 s on 16 vCPUs (AMD EPYC).", "r²SCAN relaxation of a fault, with single points of it and of the perfect crystal, in VASP (22 atoms): 213 s on 32 vCPUs (AMD EPYC).", "a search of a guest's sites and forms on the learned potential PET-MAD (264 atoms): 437 s on 16 vCPUs (AMD EPYC).", "r²SCAN runs of the wide cell without a guest, in VASP, 2 runs (264 atoms): 807 to 15,160 s each on 32 vCPUs (AMD EPYC).", "r²SCAN relaxation and single point of a guest at one site, in VASP, 6 runs (264 atoms): 6,736 to 9,811 s each on 32 vCPUs (AMD EPYC).", "HSE06 single points on r²SCAN's structures, in VASP, 3 runs (264 atoms): 1,705 to 1,738 s each on 32 vCPUs (AMD EPYC, Intel Xeon).", "PBEsol search for the perfect crystal's volume, in VASP (2 atoms): 15 s on 16 vCPUs (AMD EPYC).", "PBEsol single points on r²SCAN's structures, in VASP, 3 runs (264 atoms): 515 to 676 s each on 32 vCPUs (AMD EPYC)."]}